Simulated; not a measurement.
{"series": "Reactions with AlI3 in the gas: exchange of ligands, by its Al–I, at a precursor's Br", "what_changes": "the precursor, which may be a fragment of one or the product of its earlier exchanges, and may never have been made", "about": "These values are gathered from the members' own records, and the series may have further members that aren't given here. A pair of members is compared in the methods that have both. The methods disagree on it if two put it in opposite orders, each by more than any stated margin, and it's otherwise too close to tell if one is within that margin. Signs are counted likewise. A percentage is null where the mean size is within the margin. Agreement between methods doesn't show that they're right.", "quantities": [{"quantity": "the reaction's enthalpy at 298 K, in kJ/mol", "methods_and_checks": ["Single points in def2-TZVPD in PySCF, on ωB97X-D3(BJ) structures (or in a few cases ωB97X-V's) that the learned potential OrbMol-v2 proposed, with harmonic thermal terms. Each is one reaction of free molecules in the gas, which was listed by rule, and the pair may react faster in another way. Against measurements on small molecules, ωB97M-V missed three of our five marks. Its reaction enthalpies are off by 7 kJ/mol on average (8%) in 27 cases with no transition metal, which passed, and by 20 (24%) in 14 with one, which missed. Its 16 rates of abstraction are off threefold on average, which passed. Its 12 other rates are off twentyfold, and their changes between like cases by 106%, which missed. The worst are its only two of transition metals: Ti(NMe2)4 with NH3 is ten million times too slow, for no known reason, and Fe(CO)4 with H2, which changes spin, 20,000 times too fast. Its 20 activation energies are off by 7 kJ/mol (42%), which missed. In that order CCSD(T), which lacks that Ti case, is off by 6%, 16%, elevenfold, eightfold and 21%. Four more cases have no calculated rate. Nearly all the rates are of silanes and germanes, and none is of Mo, W, Ru, Rh or Ir, nor of an exchange between centres, a silylation, an addition to an oxo or a transfer of O."], "members": [{"member": "BBr3 + AlI3 → BBr2I + AlBrI2", "note": "Its own record has doubts.", "ωB97M-V": 6.5, "PW6B95-D3(BJ)": 6.8, "PBE0-D3(BJ)": 7.4, "r²SCAN-D4": 5.7}, {"member": "MoBr4 + AlI3 → MoBr3I + AlBrI2 (MoBr4 as a triplet) (MoBr3I as a triplet)", "ωB97M-V": -8.8, "PW6B95-D3(BJ)": -10.6, "PBE0-D3(BJ)": -9.1, "r²SCAN-D4": -10.3}, {"member": "MoO2Br2 + AlI3 → MoO2BrI + AlBrI2", "ωB97M-V": -5.0, "PW6B95-D3(BJ)": -5.7, "PBE0-D3(BJ)": -4.5, "r²SCAN-D4": -5.6}, {"member": "NbBr5 + AlI3 → NbBr4I + AlBrI2", "ωB97M-V": -1.7, "PW6B95-D3(BJ)": -3.6, "PBE0-D3(BJ)": -1.7, "r²SCAN-D4": -1.0}, {"member": "ScBr3 + AlI3 → ScBr2I + AlBrI2", "note": "Its own record has doubts.", "ωB97M-V": 2.8, "PW6B95-D3(BJ)": 3.2, "PBE0-D3(BJ)": 3.5, "r²SCAN-D4": 1.7}, {"member": "SiBr4 + AlI3 → SiBr3I + AlBrI2", "ωB97M-V": 1.9, "PW6B95-D3(BJ)": 1.3, "PBE0-D3(BJ)": 1.7, "r²SCAN-D4": 1.6}, {"member": "TaBr5 + AlI3 → TaBr4I + AlBrI2", "ωB97M-V": 2.4, "PW6B95-D3(BJ)": 0.7, "PBE0-D3(BJ)": 2.2, "r²SCAN-D4": 2.6}, {"member": "TiBr4 + AlI3 → TiBr3I + AlBrI2", "note": "Its own record has doubts.", "ωB97M-V": 2.3, "PBE0-D3(BJ)": 1.9, "r²SCAN-D4": 0.7}, {"member": "WBr5 + AlI3 → WBr4I + AlBrI2", "note": "Its own record has doubts.", "ωB97M-V": -7.6, "PW6B95-D3(BJ)": -10.3, "PBE0-D3(BJ)": -8.2, "r²SCAN-D4": -8.6}], "agreement": {"margin": 4.0, "all methods": {"on_each_member's_sign": {"agree": 4, "disagree": 0, "too_close_to_tell": 5}, "on_each_pair's_order": {"agree": 20, "disagree": 0, "too_close_to_tell": 16}}, "PBE0-D3(BJ) against ωB97M-V": {"on_each_member's_sign": {"agree": 4, "disagree": 0, "too_close_to_tell": 5}, "on_each_pair's_order": {"agree": 22, "disagree": 0, "too_close_to_tell": 14}, "mean_difference": 0.0444, "mean_absolute_difference_as_percent_of_the_mean_size": 9.7, "mean_absolute_difference_in_changes_between_members_as_percent_of_their_mean_size": 10.0}, "r²SCAN-D4 against ωB97M-V": {"on_each_member's_sign": {"agree": 4, "disagree": 0, "too_close_to_tell": 5}, "on_each_pair's_order": {"agree": 20, "disagree": 0, "too_close_to_tell": 16}, "mean_difference": -0.667, "mean_absolute_difference_as_percent_of_the_mean_size": 20.0, "mean_absolute_difference_in_changes_between_members_as_percent_of_their_mean_size": 14.7}, "PW6B95-D3(BJ) against ωB97M-V": {"on_each_member's_sign": {"agree": 4, "disagree": 0, "too_close_to_tell": 4}, "on_each_pair's_order": {"agree": 19, "disagree": 0, "too_close_to_tell": 9}, "mean_difference": -1.09, "mean_absolute_difference_as_percent_of_the_mean_size": 27.5, "mean_absolute_difference_in_changes_between_members_as_percent_of_their_mean_size": 20.2}}}, {"quantity": "the enthalpy of the fastest path's highest saddle over the free reactants at 298 K, in kJ/mol", "methods_and_checks": ["Single points in def2-TZVPD in PySCF, on ωB97X-D3(BJ) structures (or in a few cases ωB97X-V's) that the learned potential OrbMol-v2 proposed, with harmonic thermal terms. Each is one reaction of free molecules in the gas, which was listed by rule, and the pair may react faster in another way. Against measurements on small molecules, ωB97M-V missed three of our five marks. Its reaction enthalpies are off by 7 kJ/mol on average (8%) in 27 cases with no transition metal, which passed, and by 20 (24%) in 14 with one, which missed. Its 16 rates of abstraction are off threefold on average, which passed. Its 12 other rates are off twentyfold, and their changes between like cases by 106%, which missed. The worst are its only two of transition metals: Ti(NMe2)4 with NH3 is ten million times too slow, for no known reason, and Fe(CO)4 with H2, which changes spin, 20,000 times too fast. Its 20 activation energies are off by 7 kJ/mol (42%), which missed. In that order CCSD(T), which lacks that Ti case, is off by 6%, 16%, elevenfold, eightfold and 21%. Four more cases have no calculated rate. Nearly all the rates are of silanes and germanes, and none is of Mo, W, Ru, Rh or Ir, nor of an exchange between centres, a silylation, an addition to an oxo or a transfer of O."], "members": [{"member": "BBr3 + AlI3 → BBr2I + AlBrI2", "note": "Its own record has doubts.", "ωB97M-V": -16.6, "PW6B95-D3(BJ)": -22.5, "PBE0-D3(BJ)": -23.8, "r²SCAN-D4": -12.0}, {"member": "SiBr4 + AlI3 → SiBr3I + AlBrI2", "ωB97M-V": 69.9, "PW6B95-D3(BJ)": 53.4, "PBE0-D3(BJ)": 53.8, "r²SCAN-D4": 70.7}], "agreement": {"margin": 4.0, "all methods": {"on_each_member's_sign": {"agree": 2, "disagree": 0}, "on_each_pair's_order": {"agree": 1, "disagree": 0}}, "PW6B95-D3(BJ) against ωB97M-V": {"on_each_member's_sign": {"agree": 2, "disagree": 0}, "on_each_pair's_order": {"agree": 1, "disagree": 0}, "mean_difference": -11.2, "mean_absolute_difference_as_percent_of_the_mean_size": 25.9, "mean_absolute_difference_in_changes_between_members_as_percent_of_their_mean_size": 12.3}, "PBE0-D3(BJ) against ωB97M-V": {"on_each_member's_sign": {"agree": 2, "disagree": 0}, "on_each_pair's_order": {"agree": 1, "disagree": 0}, "mean_difference": -11.7, "mean_absolute_difference_as_percent_of_the_mean_size": 26.9, "mean_absolute_difference_in_changes_between_members_as_percent_of_their_mean_size": 10.3}, "r²SCAN-D4 against ωB97M-V": {"on_each_member's_sign": {"agree": 2, "disagree": 0}, "on_each_pair's_order": {"agree": 1, "disagree": 0}, "mean_difference": 2.7, "mean_absolute_difference_as_percent_of_the_mean_size": 6.2, "mean_absolute_difference_in_changes_between_members_as_percent_of_their_mean_size": 4.4}}}]}